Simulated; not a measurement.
{"formula": "BaTi12S16", "space_group": "Cm", "property": "orbital make-up of the electronic states", "method": {"name": "r²SCAN, with Löwdin's projections of the states", "program": "our DFT code", "known_error": "In our tests on 61 crystals, our DFT code and VASP agreed within 0.05 eV on a centre and 1 point on a share nine times in ten, but another choice of orbitals often changes a share by 10 to 60% of itself, and typically moves a centre by 0.1 eV, or by 0.3 for an early metal's d and 0.7 for a metal's p."}, "notes": ["Our DFT code projects the states on free atoms' orbitals, made orthogonal by Löwdin's method, and our own script averages over energy, so counts and shares are approximate.", "A shell's centre is the mean energy of the middle 80% of its filled states, over all its element's atoms, and its marks are the means around their 10% and 90% points. Its count includes its share of the bonds, so a formally empty shell has one too.", "Energies are from the Fermi level, and states are counted down to −17 eV. A shell may have gaps between its marks, so its centre is a mean and needn't be a level. Weight in a distant band can pull a mark far out, and the centre too.", "Densities of states are of both spins, and are converged to about 5%, except beside narrow peaks and in dips. Those at the Fermi level are averaged over about 0.1 eV, so beside a steep edge they take in its tail.", "The rest of the states lies in shells that aren't named, such as most elements' outer s, or in no orbital, as between the atoms. Most metals' empty p shells aren't projected on, so their neighbours' counts and shares take in part of that weight.", "The empty d shell of Ba is projected on for the shares, and not for the counts.", "The d shell of Ba is wide enough to take in part of the neighbours' states, so its weight at the Fermi level can be too high.", "These states are calculated without spin–orbit coupling, which would split Ba 5p."], "values": {"filled_shells": {"Ba 5p": {"electrons_per_atom": 6.0, "centre_eV": -14.98, "lower_mark_eV": -15.3, "upper_mark_eV": -14.1}, "Ti 3d": {"electrons_per_atom": 2.9, "centre_eV": -2.92, "lower_mark_eV": -8.2, "upper_mark_eV": -0.4}, "S 3p": {"electrons_per_atom": 4.7, "centre_eV": -4.79, "lower_mark_eV": -6.7, "upper_mark_eV": -3.2}}, "states_at_the_fermi_level_per_eV_per_atom": 0.46, "mean_states_per_eV_per_atom_in_ranges_from_the_fermi_level": {"−1.5 to 0 eV": 0.4, "−0.3 to 0 eV": 0.28, "0 to 0.3 eV": 0.8, "0 to 1.5 eV": 0.84}, "shares_at_the_fermi_level_percent": {"Ti 3d": 86, "S 3p": 8, "Ba 5d": 1, "the rest": 5}, "states_at_the_fermi_level_per_eV_per_atom_of_its_element": {"Ba 5d": 0.07, "Ti 3d": 0.97, "S 3p": 0.071}}, "structure": {"cell": {"a": 18.901, "b": 6.858, "c": 9.451, "beta": 120}, "sites": [["Ba", "2a", -0.0004, 0, 0], ["Ti", "2a", 0.0673, 0, 0.4877], ["Ti", "2a", 0.1771, 0, 0.8644], ["Ti", "2a", 0.2565, 0, 0.6482], ["Ti", "2a", 0.5676, 0, 0.4862], ["Ti", "2a", 0.675, 0, 0.8628], ["Ti", "2a", 0.7552, 0, 0.6446], ["Ti", "4b", 0.2452, 0.2527, 0.3551], ["Ti", "4b", 0.3216, 0.247, 0.1335], ["Ti", "4b", 0.4323, 0.2482, 0.5079], ["S", "2a", 0.0239, 0, 0.6892], ["S", "2a", 0.1553, 0, 0.3585], ["S", "2a", 0.3218, 0, 0.9515], ["S", "2a", 0.3327, 0, 0.3326], ["S", "2a", 0.5235, 0, 0.6887], ["S", "2a", 0.6541, 0, 0.3552], ["S", "2a", 0.8198, 0, 0.9504], ["S", "2a", 0.8334, 0, 0.3317], ["S", "4b", 0.1664, 0.25, 0.6656], ["S", "4b", 0.1758, 0.2495, 0.0467], ["S", "4b", 0.3475, 0.2506, 0.6465], ["S", "4b", 0.4758, 0.2502, 0.3034]], "relaxed_in": "r²SCAN", "starting_structure": "a guess, made by putting other elements into another crystal's structure, and relaxing or resizing it with learned potentials"}, "ground_state": {"method": "r²SCAN", "program": "our DFT code", "energy_above_hull_meV_per_atom": 0, "magnetic_order": "none"}, "notes_on_the_results": {"notes": ["Within 1.5 eV of the Fermi level the density of states, per eV and atom and averaged over about 0.1 eV, is highest (1.46) at +1.05 eV. Within 1.5 eV of the Fermi level it is lowest (0.069) at the lower end of that range."]}, "run_times": {"this_property": ["Our DFT code, r²SCAN single point with density of states, 2 runs (29 atoms, 180 k-points, 968-point k-mesh for the density of states): 5.3 to 13 min each on 16 vCPUs.", "Of these, the runs added for the analysis of the shells (methods run: r²SCAN) used 3.4 vCPU-hours.", "Of these, the runs added for the analysis of the Fermi level (methods run: r²SCAN) used 86 vCPU-minutes.", "A calculation may also rest on runs that weren't added for it."]}}